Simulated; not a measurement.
{"material": "P6₃mc CdS(11-20) on Pnma P₂O₅(100)", "family": "junctions of semiconductors and insulators", "design": {"substrate": "P2O5", "film": "CdS", "fit": 1}, "method": "One abrupt interface between two stoichiometric slabs in vacuum, at 0 K, with the film strained to the substrate. Indices are on the axes of each space group's standard setting. Each crystal was relaxed beforehand in r²SCAN+rVV10 in VASP. The learned potential PET-MAD ranked its faces and endings, and with D3 chose the arrangement, and but for magnetic metals and some other magnets set the film's thinning and inner displacements and each slab's far face, which DFT holds as they are. r²SCAN+rVV10 in our DFT code (PAW, 480 eV, dipole correction) relaxed up to 6 Å on each side of the interface, and the same atoms of each slab alone, for up to three pairs of endings. The values are those of the pair with the highest work of separation less the cost of its two cuts, which is the potential's less what the bare slabs gain in DFT. Band edges are those of the unstrained bulk crystals in HSE06, plus any spin–orbit shift from r²SCAN in VASP, lined up by the atoms' potentials in each slab's middle, and followed to the interface along any field there.", "check_against_measurements": {"summary": "The valence offsets were compared with published measurements on 103 pairs, whatever face was measured, and the conduction offsets on 40, many of them derived from measured gaps. They were 0.91 and 0.93 eV off (root mean square). Half of the valence offsets were within 0.38 eV, but 19 missed by over 1 eV, and the worst by 3.9 eV. Sorted afterwards, those with a face that is said to be made neutral by a partly filled plane, or with a warning of a field, did no better than predicting no change, and those with a gap of over 6 eV were about 1.2 eV off. The work and the dipole are unchecked. About a fifth of the library was added after this comparison: most of its magnets, ordered alloys and semimetals, every crystal of over 24 atoms, and those with Pr, Nd or a noble gas.", "properties": {"valence offset": {"bar": "missed, with a mean error in a change of 0.92 eV, against a bar of 0.35 and 1.76 for predicting no change", "least_change_taken_as_resolved": "0.95 eV"}, "conduction offset": {"bar": "missed, with a mean error in a change of 0.70 eV, against a bar of 0.35 and 1.42 for predicting no change", "least_change_taken_as_resolved": "0.95 eV"}}}, "warnings": ["Only those faces of P₂O₅ that have small cells were tried, so it may have one of lower energy.", "Nothing tests how far the two crystals would react in time, or whether this interface could be grown. Other faces, endings or oxygen contents can give very different values."], "substrate": {"formula": "P2O5", "space_group": "Pnma", "lattice_lengths_A": [9.046, 4.888, 7.095], "face": "(100)", "cells_in_the_ending": 1, "outer_planes_before_relaxing": "O, P at 1.4 Å, O₃ at 1.7 Å, PO at 2.6 Å", "on_the_relaxed_bare_face": "each element's outermost atom lies at a depth of 0.0 Å for O and 1.3 Å for P", "hse06_gap_eV": 7.61, "r2scan_rvv10_gap_without_spin_orbit_coupling_eV": 6.35, "spin_orbit_coupling_included": false, "bare_ionisation_energy_eV": 10.91, "bare_electron_affinity_eV": 3.3}, "film": {"formula": "CdS", "space_group": "P6_3mc", "lattice_lengths_A": [4.149, 4.149, 6.761], "face": "(11-20)", "cells_in_the_ending": 1, "outer_planes_before_relaxing": "Cd₂S₂, Cd₂S₂ at 2.1 Å", "on_the_relaxed_bare_face": "each element's outermost atom lies at a depth of 0.0 Å for S and 0.6 Å for Cd", "note": "The lattice lengths are the unstrained crystal's, and the bare levels the strained film's.", "hse06_gap_eV": 2.19, "r2scan_rvv10_gap_without_spin_orbit_coupling_eV": 1.59, "spin_orbit_coupling_included": true, "bare_ionisation_energy_eV": 6.72, "bare_electron_affinity_eV": 4.53}, "fit": "2 cells of CdS(11-20) on 3 of P₂O₅(100), with [0001] along [001], in 104.0 Å² and 240 atoms; the film is strained by +4.9% and +2.0% in the plane and −3.4% along its normal", "values": {"valence_offset_eV": 4.47, "conduction_offset_eV": -0.95, "work_of_separation_J_per_m2": 0.14, "shortest_distance_across_A": 2.6, "interface_dipole_eV": 0.27, "alignment": "straddling (type I), with the lower conduction edge in CdS and the higher valence edge in CdS"}, "standard_errors": {}, "definitions": {"valence_offset_eV": "The film's valence edge less the substrate's.", "conduction_offset_eV": "The film's conduction edge less the substrate's.", "work_of_separation_J_per_m2": "The energy to part the interface into two relaxed slabs, with the film still strained.", "shortest_distance_across_A": "The shortest distance between an atom of the substrate and one of the film.", "interface_dipole_eV": "How far joining raises the film's levels against the substrate's, from where a common vacuum level puts them."}, "search": ["the learned potential PET-MAD, with D3's dispersion, relaxed 32 placings, and has a work of separation of 0.24 J/m² for this one", "P₂O₅ ends, before relaxing and in one cell of its face, in O, P at 1.4 Å, O₃ at 1.7 Å, PO at 2.6 Å", "CdS ends, before relaxing and in one cell of its face, in Cd₂S₂, Cd₂S₂ at 2.1 Å"], "other_endings": [], "bonding": "shortest distance across 2.60 Å (Cd–O, the film's atom first); contacts within 1.17 times their covalent radii and 0.7 Å of both atoms' shortest: none", "structure": {"cell_A": [[0.0, 7.095, 0.0], [-14.663, 0.0, 0.0], [0.0, 0.0, 50.4]], "symbols": "O P O O O O P P O O O O P O O P O O O O P P O O O O P O O P O O O O P P O O O O P O O P O O O O P P O O O O P O O P O O O O P P O O O O P O O P O O O O P P O O O O P O O P O O O O P P O O O O P O O P O O O O P P O O O O P O O P O O O O P P O O O O P O O P O O O O P P O O O O P O O P O O O O P P O O O O P O O P O O O O P P O O O O P O Cd Cd S S Cd Cd S S Cd Cd S S Cd Cd S S Cd Cd S S Cd Cd S S Cd Cd S S Cd Cd S S Cd Cd S S Cd Cd S S Cd Cd S S Cd Cd S S Cd Cd S S Cd Cd S S Cd Cd S S Cd Cd S S Cd Cd S S Cd Cd S S", "substrate_atoms": 168, "positions_from_the_learned_potential_A": [[-6.12, 6.56, 6.62], [-6.11, 5.93, 7.91], [-4.88, 4.97, 8.19], [-7.32, 4.96, 8.21], [-6.11, 2.23, 8.32], [-6.11, 6.87, 9.2], [-8.55, 4.91, 9.2], [-6.11, 1.34, 9.45], [-8.56, 3.37, 9.55], [-8.56, 5.88, 10.28], [-9.77, 1.43, 10.45], [-7.34, 1.43, 10.44], [-8.55, 2.37, 10.76], [-6.11, 4.16, 11.11], [-8.55, 2.89, 12.12], [-6.11, 4.65, 12.48], [-4.89, 5.58, 12.83], [-7.32, 5.58, 12.83], [-6.11, 1.13, 12.91], [-6.11, 3.62, 13.66], [-8.55, 5.63, 13.81], [-6.11, 2.08, 13.99], [-8.55, 0.07, 14.14], [-8.55, 4.67, 14.89], [-9.77, 2.03, 14.97], [-7.34, 2.03, 14.97], [-8.55, 1.11, 15.31], [-6.11, 6.48, 15.64], [-8.55, 0.62, 16.68], [-6.11, 5.99, 17.01], [-4.89, 5.06, 17.35], [-7.32, 5.06, 17.35], [-6.11, 2.42, 17.44], [-6.11, 7.03, 18.18], [-8.55, 5.02, 18.33], [-6.11, 1.47, 18.52], [-8.55, 3.48, 18.67], [-8.55, 5.97, 19.41], [-9.77, 1.51, 19.5], [-7.34, 1.51, 19.5], [-8.55, 2.44, 19.83], [-6.07, 4.15, 20.26], [-8.56, 2.94, 21.21], [-6.09, 4.69, 21.61], [-4.89, 5.63, 21.98], [-7.3, 5.65, 21.89], [-6.08, 1.19, 22.12], [-6.15, 3.69, 22.84], [-8.58, 5.76, 22.81], [-6.11, 2.16, 23.18], [-8.56, 0.25, 23.03], [-8.61, 4.92, 23.98], [-9.75, 2.24, 23.96], [-7.32, 2.04, 24.22], [-8.65, 1.18, 24.3], [-8.89, 0.49, 25.55], [-1.24, 6.56, 6.62], [-1.22, 5.93, 7.91], [-14.66, 4.97, 8.19], [-2.44, 4.96, 8.21], [-1.22, 2.23, 8.32], [-1.22, 6.87, 9.2], [-3.66, 4.91, 9.2], [-1.22, 1.34, 9.45], [-3.67, 3.37, 9.55], [-3.67, 5.88, 10.28], [-4.88, 1.43, 10.45], [-2.45, 1.43, 10.44], [-3.67, 2.37, 10.76], [-1.22, 4.16, 11.11], [-3.67, 2.89, 12.12], [-1.22, 4.65, 12.48], [-0.01, 5.58, 12.83], [-2.44, 5.58, 12.83], [-1.22, 1.13, 12.91], [-1.22, 3.62, 13.66], [-3.67, 5.63, 13.81], [-1.22, 2.08, 13.99], [-3.67, 0.07, 14.14], [-3.67, 4.67, 14.89], [-4.88, 2.03, 14.97], [-2.45, 2.03, 14.97], [-3.67, 1.11, 15.31], [-1.22, 6.48, 15.64], [-3.67, 0.62, 16.68], [-1.22, 5.99, 17.01], [-0.01, 5.06, 17.35], [-2.44, 5.06, 17.35], [-1.22, 2.42, 17.44], [-1.22, 7.03, 18.18], [-3.67, 5.02, 18.33], [-1.22, 1.47, 18.52], [-3.67, 3.48, 18.67], [-3.67, 5.97, 19.41], [-4.88, 1.51, 19.5], [-2.45, 1.51, 19.5], [-3.67, 2.44, 19.84], [-1.27, 4.16, 20.24], [-3.67, 2.92, 21.22], [-1.22, 4.7, 21.58], [-0.01, 5.66, 21.84], [-2.43, 5.64, 21.98], [-1.23, 1.19, 22.09], [-1.14, 3.7, 22.81], [-3.66, 5.7, 22.96], [-1.19, 2.17, 23.16], [-3.66, 0.17, 23.28], [-3.66, 4.82, 24.1], [-4.89, 2.11, 24.21], [-2.43, 2.16, 24.15], [-3.64, 1.2, 24.48], [-3.59, 0.69, 25.83], [-11.01, 6.56, 6.62], [-11.0, 5.93, 7.91], [-9.77, 4.97, 8.19], [-12.21, 4.96, 8.21], [-11.0, 2.23, 8.32], [-11.0, 6.87, 9.2], [-13.44, 4.91, 9.2], [-11.0, 1.34, 9.45], [-13.45, 3.37, 9.55], [-13.44, 5.88, 10.28], [-14.65, 1.43, 10.45], [-12.23, 1.43, 10.44], [-13.44, 2.37, 10.76], [-11.0, 4.16, 11.11], [-13.44, 2.89, 12.12], [-11.0, 4.65, 12.48], [-9.78, 5.58, 12.83], [-12.21, 5.58, 12.83], [-11.0, 1.13, 12.91], [-11.0, 3.62, 13.66], [-13.44, 5.63, 13.81], [-11.0, 2.08, 13.99], [-13.44, 0.07, 14.14], [-13.44, 4.67, 14.89], [-14.66, 2.03, 14.97], [-12.23, 2.03, 14.97], [-13.44, 1.11, 15.31], [-11.0, 6.48, 15.64], [-13.44, 0.62, 16.68], [-11.0, 5.99, 17.01], [-9.78, 5.06, 17.35], [-12.21, 5.06, 17.35], [-11.0, 2.42, 17.44], [-11.0, 7.03, 18.18], [-13.44, 5.02, 18.33], [-11.0, 1.47, 18.52], [-13.44, 3.48, 18.67], [-13.44, 5.97, 19.41], [-14.66, 1.51, 19.5], [-12.23, 1.51, 19.5], [-13.44, 2.44, 19.83], [-10.99, 4.23, 20.1], [-13.44, 2.94, 21.21], [-11.0, 4.76, 21.44], [-9.78, 5.68, 21.8], [-12.2, 5.71, 21.78], [-11.0, 1.22, 21.98], [-11.04, 3.76, 22.65], [-13.42, 5.78, 22.78], [-11.02, 2.24, 23.0], [-13.44, 0.25, 23.01], [-13.39, 4.92, 23.94], [-14.66, 2.04, 24.2], [-12.22, 2.18, 24.03], [-13.36, 1.12, 24.33], [-13.18, 0.4, 25.56], [-7.63, 4.0, 43.18], [-9.27, 0.45, 43.18], [-7.2, 1.66, 43.78], [-9.7, 5.2, 43.78], [-10.94, 4.32, 41.77], [-5.97, 0.77, 41.78], [-10.91, 1.7, 41.7], [-5.99, 5.25, 41.7], [-7.25, 4.32, 39.66], [-9.65, 0.77, 39.66], [-7.27, 1.73, 39.73], [-9.64, 5.27, 39.72], [-10.92, 4.36, 37.71], [-6.0, 0.81, 37.71], [-10.94, 1.76, 37.71], [-5.96, 5.31, 37.71], [-7.25, 4.36, 35.71], [-9.66, 0.81, 35.71], [-7.27, 1.76, 35.71], [-9.63, 5.31, 35.71], [-10.92, 4.36, 33.7], [-6.0, 0.81, 33.7], [-10.94, 1.76, 33.7], [-5.96, 5.31, 33.71], [-7.3, 4.34, 31.76], [-9.73, 0.79, 31.65], [-7.34, 1.75, 31.77], [-9.68, 5.28, 31.69], [-10.96, 4.31, 29.61], [-5.97, 0.82, 29.77], [-10.91, 1.69, 29.58], [-6.01, 5.31, 29.78], [-7.63, 4.08, 28.25], [-9.2, 0.51, 27.99], [-7.07, 1.76, 27.76], [-9.71, 5.2, 27.65], [-0.3, 4.0, 43.18], [-1.94, 0.45, 43.18], [-14.54, 1.66, 43.78], [-2.37, 5.2, 43.78], [-3.6, 4.32, 41.77], [-13.3, 0.77, 41.78], [-3.58, 1.7, 41.7], [-13.33, 5.25, 41.7], [-14.59, 4.32, 39.66], [-2.32, 0.77, 39.66], [-14.6, 1.73, 39.73], [-2.31, 5.27, 39.72], [-3.59, 4.36, 37.71], [-13.33, 0.81, 37.71], [-3.6, 1.76, 37.71], [-13.3, 5.31, 37.71], [-14.58, 4.36, 35.71], [-2.33, 0.81, 35.71], [-14.6, 1.76, 35.71], [-2.3, 5.31, 35.71], [-3.59, 4.36, 33.7], [-13.33, 0.81, 33.7], [-3.6, 1.76, 33.7], [-13.3, 5.31, 33.71], [-14.59, 4.33, 31.73], [-2.28, 0.8, 31.71], [-14.56, 1.75, 31.7], [-2.31, 5.3, 31.71], [-3.63, 4.35, 29.65], [-13.35, 0.83, 29.53], [-3.61, 1.75, 29.77], [-13.33, 5.31, 29.72], [-0.38, 4.18, 28.24], [-2.24, 0.56, 27.96], [-0.1, 1.81, 27.74], [-2.49, 5.22, 27.62]], "relaxed_positions_A": [[-6.12, 6.56, 6.62], [-6.11, 5.93, 7.91], [-4.88, 4.97, 8.19], [-7.32, 4.96, 8.21], [-6.11, 2.23, 8.32], [-6.11, 6.87, 9.2], [-8.55, 4.91, 9.2], [-6.11, 1.34, 9.45], [-8.56, 3.37, 9.55], [-8.56, 5.88, 10.28], [-9.77, 1.43, 10.45], [-7.34, 1.43, 10.44], [-8.55, 2.37, 10.76], [-6.11, 4.16, 11.11], [-8.55, 2.89, 12.12], [-6.11, 4.65, 12.48], [-4.89, 5.58, 12.83], [-7.32, 5.58, 12.83], [-6.11, 1.13, 12.91], [-6.11, 3.62, 13.66], [-8.55, 5.63, 13.81], [-6.11, 2.08, 13.99], [-8.55, 0.07, 14.14], [-8.55, 4.67, 14.89], [-9.77, 2.03, 14.97], [-7.34, 2.03, 14.97], [-8.55, 1.11, 15.31], [-6.11, 6.48, 15.64], [-8.55, 0.62, 16.68], [-6.11, 5.99, 17.01], [-4.89, 5.06, 17.35], [-7.32, 5.06, 17.35], [-6.11, 2.42, 17.44], [-6.11, 7.03, 18.18], [-8.55, 5.02, 18.33], [-6.11, 1.47, 18.52], [-8.55, 3.48, 18.67], [-8.55, 5.97, 19.41], [-9.77, 1.51, 19.5], [-7.34, 1.51, 19.5], [-8.55, 2.45, 19.84], [-6.06, 4.15, 20.25], [-8.56, 2.94, 21.21], [-6.09, 4.68, 21.61], [-4.89, 5.63, 21.97], [-7.31, 5.64, 21.86], [-6.08, 1.19, 22.09], [-6.15, 3.68, 22.83], [-8.57, 5.76, 22.8], [-6.11, 2.14, 23.18], [-8.55, 0.24, 23.01], [-8.6, 4.89, 23.96], [-9.74, 2.22, 23.95], [-7.32, 2.02, 24.19], [-8.64, 1.15, 24.31], [-8.88, 0.45, 25.54], [-1.24, 6.56, 6.62], [-1.22, 5.93, 7.91], [-14.66, 4.97, 8.19], [-2.44, 4.96, 8.21], [-1.22, 2.23, 8.32], [-1.22, 6.87, 9.2], [-3.66, 4.91, 9.2], [-1.22, 1.34, 9.45], [-3.67, 3.37, 9.55], [-3.67, 5.88, 10.28], [-4.88, 1.43, 10.45], [-2.45, 1.43, 10.44], [-3.67, 2.37, 10.76], [-1.22, 4.16, 11.11], [-3.67, 2.89, 12.12], [-1.22, 4.65, 12.48], [-0.01, 5.58, 12.83], [-2.44, 5.58, 12.83], [-1.22, 1.13, 12.91], [-1.22, 3.62, 13.66], [-3.67, 5.63, 13.81], [-1.22, 2.08, 13.99], [-3.67, 0.07, 14.14], [-3.67, 4.67, 14.89], [-4.88, 2.03, 14.97], [-2.45, 2.03, 14.97], [-3.67, 1.11, 15.31], [-1.22, 6.48, 15.64], [-3.67, 0.62, 16.68], [-1.22, 5.99, 17.01], [-0.01, 5.06, 17.35], [-2.44, 5.06, 17.35], [-1.22, 2.42, 17.44], [-1.22, 7.03, 18.18], [-3.67, 5.02, 18.33], [-1.22, 1.47, 18.52], [-3.67, 3.48, 18.67], [-3.67, 5.97, 19.41], [-4.88, 1.51, 19.5], [-2.45, 1.51, 19.5], [-3.67, 2.45, 19.85], [-1.27, 4.15, 20.25], [-3.67, 2.92, 21.23], [-1.23, 4.68, 21.6], [-0.02, 5.65, 21.84], [-2.43, 5.62, 21.97], [-1.22, 1.2, 22.08], [-1.15, 3.69, 22.82], [-3.66, 5.69, 22.97], [-1.19, 2.14, 23.17], [-3.66, 0.15, 23.28], [-3.68, 4.77, 24.08], [-4.89, 2.11, 24.18], [-2.43, 2.13, 24.15], [-3.64, 1.18, 24.49], [-3.62, 0.65, 25.84], [-11.01, 6.56, 6.62], [-11.0, 5.93, 7.91], [-9.77, 4.97, 8.19], [-12.21, 4.96, 8.21], [-11.0, 2.23, 8.32], [-11.0, 6.87, 9.2], [-13.44, 4.91, 9.2], [-11.0, 1.34, 9.45], [-13.45, 3.37, 9.55], [-13.44, 5.88, 10.28], [-14.65, 1.43, 10.45], [-12.23, 1.43, 10.44], [-13.44, 2.37, 10.76], [-11.0, 4.16, 11.11], [-13.44, 2.89, 12.12], [-11.0, 4.65, 12.48], [-9.78, 5.58, 12.83], [-12.21, 5.58, 12.83], [-11.0, 1.13, 12.91], [-11.0, 3.62, 13.66], [-13.44, 5.63, 13.81], [-11.0, 2.08, 13.99], [-13.44, 0.07, 14.14], [-13.44, 4.67, 14.89], [-14.66, 2.03, 14.97], [-12.23, 2.03, 14.97], [-13.44, 1.11, 15.31], [-11.0, 6.48, 15.64], [-13.44, 0.62, 16.68], [-11.0, 5.99, 17.01], [-9.78, 5.06, 17.35], [-12.21, 5.06, 17.35], [-11.0, 2.42, 17.44], [-11.0, 7.03, 18.18], [-13.44, 5.02, 18.33], [-11.0, 1.47, 18.52], [-13.44, 3.48, 18.67], [-13.44, 5.97, 19.41], [-14.66, 1.51, 19.5], [-12.23, 1.51, 19.5], [-13.44, 2.45, 19.84], [-10.99, 4.22, 20.1], [-13.44, 2.95, 21.21], [-11.0, 4.75, 21.46], [-9.78, 5.67, 21.79], [-12.21, 5.69, 21.77], [-11.01, 1.23, 21.97], [-11.03, 3.75, 22.66], [-13.42, 5.77, 22.79], [-11.01, 2.22, 23.02], [-13.43, 0.24, 23.01], [-13.38, 4.88, 23.92], [-14.65, 2.02, 24.2], [-12.22, 2.16, 24.03], [-13.36, 1.1, 24.35], [-13.17, 0.35, 25.56], [-7.64, 4.03, 43.19], [-9.28, 0.48, 43.19], [-7.22, 1.68, 43.79], [-9.71, 5.23, 43.79], [-10.95, 4.35, 41.78], [-5.98, 0.8, 41.79], [-10.92, 1.73, 41.71], [-6.01, 5.28, 41.71], [-7.27, 4.35, 39.67], [-9.66, 0.8, 39.67], [-7.28, 1.76, 39.74], [-9.65, 5.3, 39.73], [-10.93, 4.39, 37.72], [-6.01, 0.84, 37.72], [-10.95, 1.79, 37.72], [-5.98, 5.34, 37.72], [-7.26, 4.39, 35.72], [-9.67, 0.84, 35.72], [-7.28, 1.79, 35.72], [-9.64, 5.34, 35.72], [-10.93, 4.39, 33.71], [-6.01, 0.84, 33.71], [-10.95, 1.79, 33.71], [-5.98, 5.34, 33.71], [-7.29, 4.36, 31.78], [-9.73, 0.81, 31.7], [-7.34, 1.77, 31.74], [-9.68, 5.3, 31.68], [-10.96, 4.32, 29.64], [-5.98, 0.82, 29.77], [-10.94, 1.71, 29.6], [-6.0, 5.32, 29.76], [-7.64, 4.08, 28.28], [-9.22, 0.49, 28.12], [-7.11, 1.75, 27.73], [-9.72, 5.21, 27.64], [-0.31, 4.03, 43.19], [-1.95, 0.48, 43.19], [-14.55, 1.68, 43.79], [-2.38, 5.23, 43.79], [-3.62, 4.35, 41.78], [-13.31, 0.8, 41.79], [-3.59, 1.73, 41.71], [-13.34, 5.28, 41.71], [-14.6, 4.35, 39.67], [-2.33, 0.8, 39.67], [-14.61, 1.76, 39.74], [-2.32, 5.3, 39.73], [-3.6, 4.39, 37.72], [-13.34, 0.84, 37.72], [-3.62, 1.79, 37.72], [-13.31, 5.34, 37.72], [-14.59, 4.39, 35.72], [-2.34, 0.84, 35.72], [-14.61, 1.79, 35.72], [-2.31, 5.34, 35.72], [-3.6, 4.39, 33.71], [-13.34, 0.84, 33.71], [-3.62, 1.79, 33.71], [-13.31, 5.34, 33.71], [-14.59, 4.36, 31.76], [-2.3, 0.82, 31.75], [-14.58, 1.77, 31.68], [-2.32, 5.32, 31.69], [-3.63, 4.36, 29.66], [-13.36, 0.83, 29.57], [-3.62, 1.76, 29.77], [-13.33, 5.32, 29.71], [-0.38, 4.15, 28.3], [-2.19, 0.53, 28.09], [-0.09, 1.79, 27.7], [-2.47, 5.23, 27.59]], "largest_force_eV_per_A": 0.038}, "run_times": ["structure search with the learned potential PET-MAD and D3 (240 atoms): 722 s on 16 vCPUs (Intel Xeon).", "r²SCAN+rVV10 potentials and edges of a bulk crystal in our DFT code, 2 runs (4 to 28 atoms): 5 to 7 s each on 16 vCPUs (AMD EPYC, Intel Xeon).", "HSE06 band edges of a bulk crystal in our DFT code (28 atoms): 6 s on 60 vCPUs (AMD EPYC).", "HSE06 band edges of a bulk crystal in our DFT code (4 atoms): 23 s on 16 vCPUs (Intel Xeon).", "r²SCAN+rVV10 relaxation of a slab in our DFT code, 3 runs (72 to 240 atoms): 50 to 736 s each on 16 vCPUs (AMD EPYC, Intel Xeon).", "r²SCAN+rVV10 single point of a slab in our DFT code, 3 runs (72 to 240 atoms): 47 to 389 s each on 16 vCPUs (AMD EPYC)."]}